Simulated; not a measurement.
{"material": "Cmcm YSi(010) on R-3c ScBO₃(10-11)", "family": "metals on semiconductors and insulators", "design": {"substrate": "ScBO3", "film": "YSi", "fit": 1}, "method": "One abrupt interface between two stoichiometric slabs in vacuum, at 0 K, with the film strained to the substrate. Indices are on the axes of each space group's standard setting. Each crystal was relaxed beforehand in r²SCAN+rVV10 in VASP. The learned potential PET-MAD ranked its faces and endings, and with D3 chose the arrangement, and but for magnetic metals and some other magnets set the film's thinning and inner displacements and each slab's far face, which DFT holds as they are. r²SCAN+rVV10 in our DFT code (PAW, 480 eV, dipole correction) relaxed up to 6 Å on each side of the interface, and the same atoms of each slab alone, for up to three pairs of endings. The values are those of the pair with the highest work of separation less the cost of its two cuts, which is the potential's less what the bare slabs gain in DFT. Band edges are those of the unstrained bulk crystals in HSE06, plus any spin–orbit shift from r²SCAN in VASP, lined up by the atoms' potentials in each slab's middle, and followed to the interface along any field there.", "check_against_measurements": {"summary": "The barriers were compared with published measurements on 249 pairs, whatever face was measured and with a pair's two barriers related by its measured gap, and were 0.45 eV off for electrons and 0.53 for holes (root mean square), with the largest misses on wide gaps. Their differences between two substrates under one metal beat predicting none, though for electrons only narrowly without the gaps of over 5 eV, but those between two metals on one substrate didn't: they were 0.44 eV off against 0.38, though 70% of those measured at 0.2 eV or more had the right sign. The works were compared with those of 62 pairs, mostly from liquid drops on ceramics or glass and then raised by 28% (the median by which the solid metals' calculated surface energies exceed their liquids' measured surface tensions), and were 0.76 J/m² too high on average, most of all on nitrides, SiC and diamond, and their differences were worse than predicting none (1.04 against 0.54 J/m²). The dipole is unchecked. Where two metals' barriers were calculated to differ by 0.65 eV or more, the measured difference was typically a third of that, so a ranking of metals is the calculation's, and may not hold in real contacts. The 25 electron barriers that were calculated at 0.6 eV or less, with 1.5 eV or more for holes, were 0.5 eV too low on average. About a fifth of the library was added after this comparison: most of its magnets, ordered alloys and semimetals, every crystal of over 24 atoms, and those with Pr, Nd or a noble gas. Eleven electron barriers with those metals, seven of them Cr's, were then 0.77 eV off, or 0.43 without Cr on BN, which was 2.2 eV too low. Three more were stopped unfinished.", "properties": {"electron barrier": {"bar": "missed, with an error in a change of substrate of 0.63 eV, against a bar of 0.40 and 1.31 for predicting no change", "least_change_taken_as_resolved": "0.65 eV"}, "hole barrier": {"bar": "missed, with an error in a change of substrate of 0.80 eV, against a bar of 0.40 and 1.71 for predicting no change", "least_change_taken_as_resolved": "0.8 eV"}}, "failed": {"a barrier's change between two metals on one substrate": "an error of 0.44 eV, against a bar of 0.40 and 0.38 for predicting no change", "work of separation": "an error in a change of 1.04 J/m², against a bar of 0.45 and 0.54 for predicting no change"}}, "known_limit": "Against measurements of liquid metals on crystals with a gap, this method's works of separation did worse than predicting no change. They are those of ideal, clean faces, and can be many times the measured ones, above all on diamond, SiC and nitrides. Our DFT code often warns that a k-mesh, which is shifted off Γ, lacks the crystal's symmetry. For 107 bulk crystals with that warning, the HSE06 gaps were within 0.1 eV of VASP's. Its effect on the slabs is untested.", "warnings": ["Nothing tests how far the two crystals would react in time, or whether this interface could be grown. Other faces, endings or oxygen contents can give very different values."], "caution": "Some of these results are doubtful; see the notes after them.", "substrate": {"formula": "ScBO3", "space_group": "R-3c", "lattice_lengths_A": [4.764, 4.764, 15.254], "face": "(10-11)", "cells_in_the_ending": 2, "outer_planes_before_relaxing": "ScO₂, B₂O₂ at 1.2 Å, Sc₂O₂ at 2.1 Å, O₂ at 2.3 Å", "on_the_relaxed_bare_face": "each element's outermost atom lies at a depth of 0.0 Å for O, 0.4 Å for Sc and 1.0 Å for B", "hse06_gap_eV": 6.32, "r2scan_rvv10_gap_without_spin_orbit_coupling_eV": 4.82, "spin_orbit_coupling_included": false, "bare_ionisation_energy_eV": 7.82, "bare_electron_affinity_eV": 1.5}, "film": {"formula": "YSi", "space_group": "Cmcm", "lattice_lengths_A": [4.276, 10.526, 3.837], "face": "(010)", "cells_in_the_ending": 1, "outer_planes_before_relaxing": "Y, Si at 0.7 Å, Si at 2.3 Å, Y at 3.0 Å", "on_the_relaxed_bare_face": "each element's outermost atom lies at a depth of 0.0 Å for Y and 0.6 Å for Si", "note": "The lattice lengths are the unstrained crystal's, and the bare levels the strained film's.", "bare_work_function_eV": 2.48}, "fit": "6 cells of YSi(010) on 4 of ScBO₃(10-11), with [20-1] along [1-210], in 100.4 Å² and 272 atoms; the film is strained by +1.7% and +0.3% in the plane and −0.1% along its normal", "values": {"electron_barrier_eV": 1.26, "hole_barrier_eV": 5.05, "work_of_separation_J_per_m2": 1.34, "shortest_distance_across_A": 2.23, "interface_dipole_eV": -0.28}, "standard_errors": {}, "definitions": {"electron_barrier_eV": "The substrate's conduction edge less the Fermi level.", "hole_barrier_eV": "The Fermi level less the substrate's valence edge.", "work_of_separation_J_per_m2": "The energy to part the interface into two relaxed slabs, with the film still strained.", "shortest_distance_across_A": "The shortest distance between an atom of the substrate and one of the film.", "interface_dipole_eV": "How far joining raises the film's levels against the substrate's, from where a common vacuum level puts them."}, "search": ["the learned potential PET-MAD, with D3's dispersion, relaxed 32 placings, and has a work of separation of 1.47 J/m² for this one", "ScBO₃(10-11) is made neutral by a partly filled outer plane, and ends, before relaxing and in 2 cells of its face, in ScO₂, B₂O₂ at 1.2 Å, Sc₂O₂ at 2.1 Å, O₂ at 2.3 Å", "YSi ends, before relaxing and in one cell of its face, in Y, Si at 0.7 Å, Si at 2.3 Å, Y at 3.0 Å"], "other_endings": [], "bonding": "shortest distance across 2.23 Å (Y–O, the film's atom first); contacts within 1.17 times their covalent radii and 0.7 Å of both atoms' shortest: Y–O 8.0 per nm² at 2.23–2.87 Å, Si–Sc 2.0 per nm² at 2.80–2.94 Å, Y–B 2.0 per nm² at 2.85–2.93 Å", "structure": {"cell_A": [[-9.529, 0.0, 0.0], [-4.764, -10.535, 0.0], [0.0, 0.0, 48.0]], "symbols": "O O Sc B O B O O O Sc Sc O O B O B O O O Sc Sc O O B O B O O O Sc Sc O O B O B O O O Sc Sc O O B O B O O O Sc Sc O O B O B O O O Sc Sc O O B O B O O O Sc Sc O O B O B O O O Sc Sc O O B O B O O O Sc Sc O O B O B O Sc O O O O Sc B O B O O O Sc Sc O O B O B O O O Sc Sc O O B O B O O O Sc Sc O O B O B O O O Sc Sc O O B O B O O O Sc Sc O O B O B O O O Sc Sc O O B O B O O O Sc Sc O O B O B O O O Sc Sc O O B O B O O O Sc Sc O O B O B O Sc O O Y Si Si Y Y Si Si Y Y Si Si Y Y Si Si Y Y Si Si Y Y Si Si Y Y Si Si Y Y Si Si Y Y Si Si Y Y Si Si Y Y Si Si Y Y Si Si Y Y Si Si Y Y Si Si Y Y Si Si Y Y Si Si Y Y Si Si Y Y Si Si Y", "substrate_atoms": 200, "positions_from_the_learned_potential_A": [[-8.02, -7.23, 6.94], [-5.3, -4.66, 6.52], [-7.1, -5.41, 6.94], [-7.22, -8.19, 7.58], [-5.94, -8.4, 7.27], [-9.48, -3.92, 7.51], [-8.1, -3.7, 7.44], [-6.29, -6.09, 8.62], [-8.73, -1.04, 8.45], [-9.49, -7.54, 8.53], [-7.17, -2.19, 8.7], [-7.82, -8.75, 8.71], [-5.42, -3.47, 8.62], [-7.11, -5.82, 9.68], [-8.46, -5.8, 9.51], [-9.46, -0.64, 9.51], [-6.08, -0.59, 9.47], [-5.46, -8.29, 10.39], [-7.83, -3.05, 10.42], [-9.54, -4.31, 10.54], [-7.14, -9.59, 10.5], [-6.48, -5.49, 10.85], [-8.83, -0.31, 10.72], [-9.53, -7.99, 11.54], [-8.15, -7.97, 11.53], [-7.14, -2.72, 11.57], [-5.77, -2.71, 11.53], [-8.84, -5.13, 12.39], [-6.46, -10.4, 12.39], [-7.15, -6.4, 12.55], [-9.53, -1.14, 12.55], [-5.45, -7.68, 12.7], [-7.84, -2.41, 12.7], [-9.53, -4.82, 13.54], [-6.14, -4.82, 13.54], [-7.15, -10.09, 13.54], [-8.53, -10.09, 13.54], [-7.84, -7.22, 14.38], [-5.45, -1.96, 14.38], [-7.15, -3.23, 14.54], [-9.53, -8.5, 14.54], [-8.84, -4.51, 14.69], [-6.46, -9.77, 14.69], [-7.15, -6.91, 15.53], [-5.77, -6.91, 15.53], [-9.53, -1.65, 15.53], [-8.15, -1.65, 15.53], [-6.46, -4.05, 16.37], [-8.84, -9.32, 16.37], [-9.53, -5.33, 16.53], [-7.15, -0.06, 16.53], [-7.84, -6.6, 16.69], [-5.45, -1.33, 16.69], [-7.15, -3.74, 17.52], [-8.53, -3.74, 17.52], [-9.53, -9.01, 17.52], [-6.14, -9.01, 17.52], [-5.45, -6.15, 18.36], [-7.84, -0.88, 18.36], [-9.53, -2.15, 18.52], [-7.15, -7.42, 18.52], [-6.46, -3.43, 18.68], [-8.84, -8.7, 18.68], [-9.53, -5.84, 19.52], [-8.15, -5.84, 19.52], [-7.15, -0.57, 19.52], [-5.77, -0.57, 19.52], [-8.84, -2.98, 20.35], [-6.46, -8.24, 20.35], [-7.15, -4.25, 20.51], [-9.53, -9.52, 20.51], [-5.45, -5.52, 20.67], [-7.84, -0.26, 20.67], [-9.51, -2.67, 21.49], [-6.11, -2.73, 21.6], [-7.14, -7.96, 21.52], [-8.53, -7.95, 21.54], [-7.75, -5.15, 22.25], [-5.41, -10.34, 22.43], [-7.12, -1.08, 22.45], [-9.48, -6.33, 22.41], [-8.85, -2.31, 22.66], [-6.5, -7.69, 22.71], [-7.16, -4.74, 23.39], [-5.84, -4.93, 23.73], [-9.51, -10.0, 23.47], [-8.14, -10.12, 23.36], [-6.4, -1.87, 24.3], [-8.67, -6.99, 24.48], [-9.63, -3.04, 24.38], [-7.37, -8.68, 24.59], [-7.94, -4.22, 24.38], [-5.33, -9.23, 24.54], [-6.99, -2.42, 25.4], [-8.28, -2.15, 25.85], [-9.6, -6.48, 25.38], [-5.98, -7.38, 25.86], [-7.07, -5.28, 25.95], [-6.14, -3.36, 26.07], [-9.19, -5.43, 26.18], [-12.78, -7.23, 6.94], [-10.06, -4.66, 6.52], [-11.87, -5.41, 6.94], [-11.98, -8.19, 7.58], [-10.7, -8.4, 7.27], [-4.72, -3.92, 7.51], [-3.33, -3.7, 7.44], [-11.05, -6.09, 8.62], [-3.97, -1.04, 8.45], [-4.72, -7.54, 8.53], [-2.41, -2.19, 8.7], [-12.59, -8.75, 8.71], [-10.19, -3.47, 8.62], [-11.87, -5.82, 9.68], [-3.7, -5.8, 9.51], [-4.7, -0.64, 9.51], [-1.32, -0.59, 9.47], [-10.22, -8.29, 10.39], [-3.07, -3.05, 10.42], [-4.77, -4.31, 10.54], [-11.9, -9.59, 10.5], [-11.24, -5.49, 10.85], [-4.07, -0.31, 10.72], [-4.76, -7.99, 11.54], [-12.91, -7.97, 11.53], [-2.38, -2.72, 11.57], [-10.53, -2.71, 11.53], [-4.07, -5.13, 12.39], [-11.22, -10.4, 12.39], [-11.91, -6.4, 12.55], [-4.76, -1.14, 12.55], [-10.22, -7.68, 12.7], [-3.07, -2.41, 12.7], [-4.76, -4.82, 13.54], [-10.91, -4.82, 13.54], [-11.91, -10.09, 13.54], [-13.29, -10.09, 13.54], [-12.6, -7.22, 14.38], [-10.22, -1.96, 14.38], [-2.38, -3.23, 14.54], [-4.76, -8.5, 14.54], [-4.07, -4.51, 14.69], [-11.22, -9.77, 14.69], [-11.91, -6.91, 15.53], [-10.53, -6.91, 15.53], [-4.76, -1.65, 15.53], [-3.38, -1.65, 15.53], [-11.22, -4.05, 16.37], [-13.6, -9.32, 16.37], [-4.76, -5.33, 16.53], [-2.38, -0.06, 16.53], [-3.07, -6.6, 16.69], [-0.69, -1.33, 16.69], [-2.38, -3.74, 17.52], [-3.76, -3.74, 17.52], [-4.76, -9.01, 17.52], [-10.91, -9.01, 17.52], [-10.22, -6.15, 18.36], [-3.07, -0.88, 18.36], [-4.76, -2.15, 18.52], [-11.91, -7.42, 18.52], [-1.69, -3.43, 18.68], [-4.07, -8.7, 18.68], [-4.76, -5.84, 19.52], [-3.38, -5.84, 19.52], [-2.38, -0.57, 19.52], [-1.0, -0.57, 19.52], [-4.07, -2.98, 20.35], [-11.22, -8.24, 20.35], [-2.38, -4.25, 20.51], [-4.76, -9.52, 20.51], [-10.22, -5.52, 20.67], [-3.07, -0.26, 20.67], [-4.74, -2.68, 21.51], [-1.36, -2.71, 21.56], [-11.9, -7.91, 21.49], [-3.74, -7.97, 21.57], [-3.1, -5.08, 22.38], [-10.28, -10.32, 22.37], [-2.31, -1.06, 22.4], [-4.83, -6.4, 22.46], [-4.02, -2.34, 22.66], [-11.18, -7.54, 22.63], [-2.4, -4.81, 23.52], [-10.55, -4.75, 23.56], [-4.69, -9.91, 23.51], [-12.87, -10.11, 23.61], [-1.74, -1.72, 24.47], [-4.08, -7.14, 24.29], [-4.68, -3.14, 24.41], [-11.75, -8.53, 24.33], [-3.1, -4.57, 24.71], [-10.01, -9.47, 24.6], [-2.66, -1.25, 25.42], [-3.67, -2.08, 25.86], [-4.76, -8.04, 25.24], [-10.89, -6.96, 25.51], [-3.22, -6.17, 26.0], [-7.36, -10.48, 25.9], [-13.13, -8.35, 26.14], [-6.89, -8.89, 41.48], [-9.67, -9.77, 40.9], [-8.88, -8.01, 39.32], [-11.66, -8.89, 38.62], [-8.88, -8.01, 36.32], [-2.92, -0.11, 35.65], [-10.86, -7.13, 34.05], [-9.68, -9.76, 33.38], [-6.9, -8.91, 31.11], [-9.69, -9.73, 30.39], [-8.88, -8.02, 28.84], [-11.85, -8.79, 28.06], [-10.86, -7.14, 41.48], [-4.12, -8.01, 40.9], [-3.32, -6.26, 39.32], [-6.1, -7.13, 38.62], [-3.32, -6.25, 36.32], [-11.66, -8.89, 35.65], [-5.31, -5.37, 34.05], [-4.12, -8.01, 33.38], [-10.89, -7.12, 31.08], [-4.12, -8.03, 30.42], [-3.32, -6.04, 28.7], [-5.98, -7.22, 28.2], [-5.31, -5.38, 41.48], [-8.09, -6.26, 40.9], [-7.29, -4.5, 39.32], [-10.07, -5.38, 38.62], [-7.29, -4.5, 36.32], [-6.1, -7.13, 35.65], [-9.28, -3.62, 34.05], [-8.09, -6.25, 33.38], [-5.27, -5.34, 31.06], [-8.06, -6.27, 30.4], [-7.23, -4.61, 28.81], [-10.03, -5.37, 28.23], [-9.28, -3.62, 41.48], [-2.53, -4.5, 40.9], [-1.73, -2.74, 39.32], [-4.51, -3.62, 38.62], [-1.73, -2.74, 36.32], [-10.07, -5.37, 35.65], [-3.72, -1.86, 34.05], [-2.53, -4.5, 33.38], [-9.25, -3.62, 31.09], [-2.52, -4.44, 30.39], [-1.71, -2.71, 28.86], [-4.53, -3.42, 27.89], [-3.72, -1.87, 41.48], [-6.5, -2.75, 40.9], [-5.7, -0.99, 39.32], [-8.48, -1.86, 38.62], [-5.7, -0.99, 36.32], [-4.51, -3.62, 35.65], [-7.69, -0.11, 34.05], [-6.5, -2.74, 33.38], [-3.75, -1.85, 31.06], [-6.49, -2.73, 30.32], [-5.75, -0.89, 28.84], [-8.49, -1.87, 28.1], [-7.69, -0.11, 41.48], [-0.94, -0.99, 40.9], [-4.91, -9.77, 39.32], [-2.93, -0.11, 38.62], [-4.91, -9.76, 36.32], [-8.48, -1.86, 35.65], [-6.89, -8.88, 34.05], [-0.94, -0.98, 33.38], [-7.69, -0.11, 31.09], [-0.96, -1.01, 30.44], [-4.95, -9.83, 28.95], [-2.94, -0.11, 28.09]], "relaxed_positions_A": [[-8.02, -7.23, 6.94], [-5.3, -4.66, 6.52], [-7.1, -5.41, 6.94], [-7.22, -8.19, 7.58], [-5.94, -8.4, 7.27], [-9.48, -3.92, 7.51], [-8.1, -3.7, 7.44], [-6.29, -6.09, 8.62], [-8.73, -1.04, 8.45], [-9.49, -7.54, 8.53], [-7.17, -2.19, 8.7], [-7.82, -8.75, 8.71], [-5.42, -3.47, 8.62], [-7.11, -5.82, 9.68], [-8.46, -5.8, 9.51], [-9.46, -0.64, 9.51], [-6.08, -0.59, 9.47], [-5.46, -8.29, 10.39], [-7.83, -3.05, 10.42], [-9.54, -4.31, 10.54], [-7.14, -9.59, 10.5], [-6.48, -5.49, 10.85], [-8.83, -0.31, 10.72], [-9.53, -7.99, 11.54], [-8.15, -7.97, 11.53], [-7.14, -2.72, 11.57], [-5.77, -2.71, 11.53], [-8.84, -5.13, 12.39], [-6.46, -10.4, 12.39], [-7.15, -6.4, 12.55], [-9.53, -1.14, 12.55], [-5.45, -7.68, 12.7], [-7.84, -2.41, 12.7], [-9.53, -4.82, 13.54], [-6.14, -4.82, 13.54], [-7.15, -10.09, 13.54], [-8.53, -10.09, 13.54], [-7.84, -7.22, 14.38], [-5.45, -1.96, 14.38], [-7.15, -3.23, 14.54], [-9.53, -8.5, 14.54], [-8.84, -4.51, 14.69], [-6.46, -9.77, 14.69], [-7.15, -6.91, 15.53], [-5.77, -6.91, 15.53], [-9.53, -1.65, 15.53], [-8.15, -1.65, 15.53], [-6.46, -4.05, 16.37], [-8.84, -9.32, 16.37], [-9.53, -5.33, 16.53], [-7.15, -0.06, 16.53], [-7.84, -6.6, 16.69], [-5.45, -1.33, 16.69], [-7.15, -3.74, 17.52], [-8.53, -3.74, 17.52], [-9.53, -9.01, 17.52], [-6.14, -9.01, 17.52], [-5.45, -6.15, 18.36], [-7.84, -0.88, 18.36], [-9.53, -2.15, 18.52], [-7.15, -7.42, 18.52], [-6.46, -3.43, 18.68], [-8.84, -8.7, 18.68], [-9.53, -5.84, 19.52], [-8.15, -5.84, 19.52], [-7.15, -0.57, 19.52], [-5.77, -0.57, 19.52], [-8.84, -2.98, 20.35], [-6.46, -8.24, 20.35], [-7.15, -4.25, 20.51], [-9.53, -9.52, 20.51], [-5.45, -5.52, 20.67], [-7.84, -0.26, 20.67], [-9.53, -2.67, 21.52], [-6.12, -2.72, 21.57], [-7.15, -7.95, 21.53], [-8.54, -7.95, 21.51], [-7.76, -5.13, 22.23], [-5.4, -10.34, 22.38], [-7.15, -1.1, 22.52], [-9.47, -6.33, 22.46], [-8.89, -2.35, 22.7], [-6.52, -7.64, 22.7], [-7.14, -4.69, 23.36], [-5.81, -4.9, 23.67], [-9.48, -9.96, 23.44], [-8.1, -10.08, 23.34], [-6.4, -1.78, 24.31], [-8.71, -6.81, 24.57], [-9.67, -3.19, 24.57], [-7.46, -8.66, 24.73], [-7.88, -4.15, 24.34], [-5.37, -9.24, 24.5], [-7.03, -2.31, 25.4], [-8.34, -2.07, 25.79], [-9.72, -6.25, 25.36], [-5.98, -7.44, 25.84], [-6.98, -5.2, 25.93], [-6.21, -3.2, 26.1], [-9.48, -5.04, 26.0], [-12.78, -7.23, 6.94], [-10.06, -4.66, 6.52], [-11.87, -5.41, 6.94], [-11.98, -8.19, 7.58], [-10.7, -8.4, 7.27], [-4.72, -3.92, 7.51], [-3.33, -3.7, 7.44], [-11.05, -6.09, 8.62], [-3.97, -1.04, 8.45], [-4.72, -7.54, 8.53], [-2.41, -2.19, 8.7], [-12.59, -8.75, 8.71], [-10.19, -3.47, 8.62], [-11.87, -5.82, 9.68], [-3.7, -5.8, 9.51], [-4.7, -0.64, 9.51], [-1.32, -0.59, 9.47], [-10.22, -8.29, 10.39], [-3.07, -3.05, 10.42], [-4.77, -4.31, 10.54], [-11.9, -9.59, 10.5], [-11.24, -5.49, 10.85], [-4.07, -0.31, 10.72], [-4.76, -7.99, 11.54], [-12.91, -7.97, 11.53], [-2.38, -2.72, 11.57], [-10.53, -2.71, 11.53], [-4.07, -5.13, 12.39], [-11.22, -10.4, 12.39], [-11.91, -6.4, 12.55], [-4.76, -1.14, 12.55], [-10.22, -7.68, 12.7], [-3.07, -2.41, 12.7], [-4.76, -4.82, 13.54], [-10.91, -4.82, 13.54], [-11.91, -10.09, 13.54], [-13.29, -10.09, 13.54], [-12.6, -7.22, 14.38], [-10.22, -1.96, 14.38], [-2.38, -3.23, 14.54], [-4.76, -8.5, 14.54], [-4.07, -4.51, 14.69], [-11.22, -9.77, 14.69], [-11.91, -6.91, 15.53], [-10.53, -6.91, 15.53], [-4.76, -1.65, 15.53], [-3.38, -1.65, 15.53], [-11.22, -4.05, 16.37], [-13.6, -9.32, 16.37], [-4.76, -5.33, 16.53], [-2.38, -0.06, 16.53], [-3.07, -6.6, 16.69], [-0.69, -1.33, 16.69], [-2.38, -3.74, 17.52], [-3.76, -3.74, 17.52], [-4.76, -9.01, 17.52], [-10.91, -9.01, 17.52], [-10.22, -6.15, 18.36], [-3.07, -0.88, 18.36], [-4.76, -2.15, 18.52], [-11.91, -7.42, 18.52], [-1.69, -3.43, 18.68], [-4.07, -8.7, 18.68], [-4.76, -5.84, 19.52], [-3.38, -5.84, 19.52], [-2.38, -0.57, 19.52], [-1.0, -0.57, 19.52], [-4.07, -2.98, 20.35], [-11.22, -8.24, 20.35], [-2.38, -4.25, 20.51], [-4.76, -9.52, 20.51], [-10.22, -5.52, 20.67], [-3.07, -0.26, 20.67], [-4.73, -2.68, 21.54], [-1.38, -2.69, 21.5], [-11.9, -7.91, 21.5], [-3.75, -7.96, 21.52], [-3.1, -5.11, 22.3], [-10.26, -10.32, 22.36], [-2.32, -1.1, 22.47], [-4.84, -6.41, 22.49], [-4.02, -2.38, 22.68], [-11.2, -7.55, 22.63], [-2.38, -4.82, 23.43], [-10.53, -4.77, 23.42], [-4.7, -9.9, 23.48], [-12.87, -10.04, 23.57], [-1.75, -1.73, 24.47], [-4.1, -7.16, 24.26], [-4.67, -3.18, 24.59], [-11.75, -8.48, 24.4], [-3.03, -4.55, 24.61], [-9.95, -9.37, 24.57], [-2.64, -1.23, 25.43], [-3.63, -2.04, 25.95], [-4.78, -8.09, 25.21], [-10.95, -6.86, 25.56], [-3.41, -6.07, 25.97], [-7.37, -10.45, 25.86], [-13.13, -8.38, 26.07], [-6.96, -8.9, 41.46], [-9.74, -9.78, 40.87], [-8.95, -8.02, 39.3], [-11.72, -8.9, 38.6], [-8.94, -8.02, 36.3], [-2.99, -0.12, 35.63], [-10.93, -7.14, 34.03], [-9.74, -9.78, 33.36], [-6.98, -8.92, 31.06], [-9.77, -9.76, 30.37], [-8.96, -8.04, 28.75], [-11.91, -8.83, 28.02], [-10.93, -7.15, 41.46], [-4.18, -8.02, 40.87], [-3.39, -6.27, 39.3], [-6.17, -7.14, 38.6], [-3.39, -6.26, 36.3], [-11.72, -8.9, 35.63], [-5.37, -5.39, 34.03], [-4.18, -8.02, 33.36], [-10.93, -7.13, 31.03], [-4.18, -8.03, 30.4], [-3.38, -6.16, 28.77], [-6.07, -7.22, 28.16], [-5.37, -5.39, 41.46], [-8.15, -6.27, 40.87], [-7.36, -4.51, 39.3], [-10.14, -5.39, 38.6], [-7.36, -4.51, 36.3], [-6.16, -7.14, 35.63], [-9.34, -3.63, 34.03], [-8.15, -6.26, 33.36], [-5.36, -5.36, 31.04], [-8.13, -6.29, 30.39], [-7.32, -4.6, 28.79], [-10.09, -5.37, 28.13], [-9.34, -3.64, 41.46], [-2.59, -4.51, 40.87], [-1.8, -2.76, 39.3], [-4.58, -3.63, 38.6], [-1.8, -2.75, 36.3], [-10.14, -5.39, 35.63], [-3.78, -1.87, 34.03], [-2.59, -4.51, 33.36], [-9.33, -3.64, 31.05], [-2.59, -4.48, 30.4], [-1.77, -2.74, 28.81], [-4.64, -3.49, 27.9], [-3.78, -1.88, 41.46], [-6.56, -2.76, 40.87], [-5.77, -1.0, 39.3], [-8.55, -1.88, 38.6], [-5.77, -1.0, 36.3], [-4.58, -3.63, 35.63], [-7.75, -0.12, 34.03], [-6.56, -2.75, 33.36], [-3.81, -1.87, 31.02], [-6.57, -2.74, 30.31], [-5.83, -0.9, 28.8], [-8.56, -1.86, 28.06], [-7.75, -0.12, 41.46], [-1.0, -1.0, 40.87], [-4.97, -9.78, 39.3], [-2.99, -0.12, 38.6], [-4.97, -9.78, 36.3], [-8.55, -1.88, 35.63], [-6.96, -8.9, 34.03], [-1.01, -1.0, 33.36], [-7.76, -0.12, 31.07], [-1.01, -1.02, 30.4], [-5.01, -9.84, 28.87], [-3.04, -0.16, 28.03]], "largest_force_eV_per_A": 0.124}, "notes_on_the_results": {"warnings": ["ScBO₃'s bare levels, and so the dipole, are those of its partly filled plane, and may be far from a real surface's. So may the line-up, where the crystals hardly bond.", "The joined cell has rearranged, moving an atom of O in ScBO₃ by 2.0 Å, and another search could end elsewhere.", "Alone, the slab of ScBO₃ has rearranged, moving an atom of O by 2.2 Å, much as in the joined cell. Its bare levels are that slab's, and the work is measured against it.", "Relaxation hadn't settled in the joined cell (0.12 eV/Å)."]}, "run_times": ["structure search with the learned potential PET-MAD and D3 (272 atoms): 1,132 s on 16 vCPUs (AMD EPYC).", "r²SCAN+rVV10 potentials and edges of a bulk crystal in our DFT code (10 atoms): 5 s on 16 vCPUs (AMD EPYC).", "HSE06 band edges of a bulk crystal in our DFT code (10 atoms): 11 s on 16 vCPUs (Intel Xeon).", "r²SCAN+rVV10 relaxation of a slab in our DFT code, 4 runs (72 to 272 atoms): 236 to 12,214 s each on 16 vCPUs (Intel Xeon).", "r²SCAN+rVV10 single point of a slab in our DFT code (272 atoms): 2,324 s on 60 vCPUs (Intel Xeon).", "r²SCAN+rVV10 relaxation of a slab in our DFT code (200 atoms): 167 s on 16 vCPUs (AMD EPYC).", "r²SCAN+rVV10 single point of a slab in our DFT code (200 atoms): 267 s on 16 vCPUs (Intel Xeon).", "r²SCAN+rVV10 single point of a slab in our DFT code (72 atoms): 256 s on 16 vCPUs (Intel Xeon)."]}